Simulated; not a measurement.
{"property": "nucleation of a metal on a surface: a small cluster, flat against heaped", "metal": "Cu", "atoms": 3, "substrate": "α-cristobalite SiO₂(101) with 4.9 Si–H per nm²", "series": ["Cu clusters on α-cristobalite SiO₂(101) with 4.9 Si–H per nm², by the number of atoms", "Clusters of 3 atoms on α-cristobalite SiO₂(101) with 4.9 Si–H per nm², by the metal", "Clusters of 3 Cu atoms, by the substrate"], "slab": "The slab was cut from the bulk crystal, with two sheets of tetrahedra. Its lowest layers are held at the bulk's places, and their cut bonds are capped with H. Its top was annealed with the learned potential PET-MAD-S 1.6, and r²SCAN+rVV10 then chose among several forms. Its cell has 104 atoms.", "method": "Plane-wave PAW DFT, with a dipole correction, a 2×2 k-mesh and 0.03 eV of Gaussian smearing, from which the energies are extrapolated to none. r²SCAN+rVV10 (cutoff 570 eV) chose the structures. PBEsol (510 eV) and rev-vdW-DF2 (510 eV) relaxed those again wherever they give a value, with no wider search. All are on r²SCAN+rVV10's lattice. In the DFT code each final energy had a search for lower electronic states with collinear spins, which doesn't try every magnetic order. There is no spin–orbit, zero-point or thermal term, and no vibrations were calculated. The free atom is in each method's lowest state, which needn't be the real atom's.", "search": "The learned potentials PET-MAD-S v1.6.0 and PET-OMat-S v1.0.0 (with D3) and a third one relaxed 390 random, grown and altered starts, and any that split or came within 4.3 Å of its periodic image was dropped. r²SCAN+rVV10 at 450 eV on a 1×1 k-mesh shifted off Γ began to relax 20 of their low structures, and went on with 13, of which 8 had the full settings. A potential also chose some of the relaxations' steps, but every structure here ends on DFT's own forces (at most 0.06 eV/Å, or 0.08 in the other relaxed methods).", "definitions": "A cluster is heaped if an atom sits on top of others, or stands over 1.2 Å above one and clearly further from the slab, so an upright one counts. Any other is called flat, and can be tilted, puckered or even three-dimensional. Either may be a saddle. One under which a bond of the slab has parted counts apart, as reacted. Reactions, alloying and defects weren't searched for. But for their difference, the energies are of the lower of flat and heaped, and a positive binding is a gain.", "known_errors": "This method missed our own marks against measurements. In r²SCAN+rVV10, dimers' binding on metals had a median error of 47% (0.09 eV; always guessing the measured median gives 34%), too strong in 6 of 14, with the right sign in 10 of 11 changes over 0.1 eV. Lone atoms' binding, nearly all on metals, had a median error of 26% (0.53 eV; always guessing the measured median gives 15%), too strong in 21 of 26, with the right sign in 48 of 62 changes over 0.1 eV. Whether the flat cluster of six is the lower gave the observed wetting in 50 of 59 pairs, and wrongly said 'wets' in 9 and 'does not wet' in 0, while guessing that metals alone are wetted gets 50. No nitride, silica or passivated face was among these. A search of twice the effort from another seed, on 25 random pairs of this sort, ended over 0.1 eV lower for 8 of 129 structures and as much higher for 1 (by at most 1.2 eV, or 11% of that one's binding against free atoms). It found 6 forms that the first hadn't, and missed 3. With a denser mesh (and a metal one layer thicker) or a wider sheet, the binding per atom of 12 clusters of four against free atoms moved by at most 0.09 eV (2%). Heaped less flat moved by at most 0.11 eV (10% of its mean size), but for one case whose new search missed the lowest heap, by 2.0 eV.", "doubts": ["Some of these results are doubtful; see the notes after them."], "energies_eV": {"heaped less flat, for the whole cluster (positive if flat is lower)": {"r²SCAN+rVV10": 0.22, "PBEsol": 0.41, "rev-vdW-DF2": 0.08}, "binding per atom, against lone adatoms": {"r²SCAN+rVV10": 1.4, "PBEsol": 1.57, "rev-vdW-DF2": 1.3}, "binding of the last atom, against a lone adatom": {"r²SCAN+rVV10": 1.55, "PBEsol": 1.61, "rev-vdW-DF2": 1.46}, "energy per atom over the bulk metal": {"r²SCAN+rVV10": 2.39, "PBEsol": 2.28, "rev-vdW-DF2": 2.13}, "binding per atom, against free atoms": {"r²SCAN+rVV10": 1.75, "PBEsol": 1.79, "rev-vdW-DF2": 1.47}}, "agreement_on_the_sign": {"heaped less flat, for the whole cluster (positive if flat is lower)": "all 3 methods agree", "binding per atom, against lone adatoms": "all 3 methods agree"}, "changes_of_form": ["Of the flat structures that r²SCAN+rVV10 followed, 6 reacted with the surface. So the one that is given may be barely stable, or a saddle."], "reacted_over_the_lowest_intact_in_r²SCAN+rVV10_eV": -0.73, "structures_in_r²SCAN+rVV10": {"surface_cell_ang": [[12.86, 0.0], [-2.05, 12.69]], "flat": {"shape": "planar", "raised_atoms": 0, "distances_between_neighbours_ang": [2.27, 2.32, 2.34], "each_atom's_nearest_in_the_slab_ang": ["H 1.63, Si 2.51", "O 3.48", "H 1.65, Si 2.48, O 2.72"], "heights_over_the_clean_slab's_highest_atom_but_H_ang": [2.05, 2.64, 2.07], "largest_move_of_a_slab_atom_but_H_ang": 0.28, "bader_charge_e": -0.01, "atoms'_Hirshfeld_moments_muB": [0.2, 0.4, 0.2], "moment_of_the_cell_muB": 1.0, "highest_filled_and_lowest_empty_level_on_the_mesh_from_the_vacuum_eV": [-3.84, -2.77], "binding_within_the_cluster_lifted_off_and_frozen_eV": 3.96, "binding_of_that_frozen_cluster_to_the_slab_eV": 1.29, "distance_to_its_periodic_image_ang": 10.7, "atoms_from_its_middle_ang": ["Cu -1.28 0.28 -0.20", "Cu 0.88 0.96 0.38", "Cu 0.40 -1.24 -0.18"], "nearest_slab_atoms_ang": ["H -2.54 1.13 -0.80", "H 1.43 -2.31 -0.90", "Si 1.64 -1.66 -2.28", "Si -2.11 1.51 -2.23", "O 0.44 -0.76 -2.86", "O -0.83 2.48 -2.24", "O -1.95 0.25 -3.24", "O 3.01 -0.82 -2.24"]}, "heaped": {"shape": "planar", "raised_atoms": 2, "distances_between_neighbours_ang": [2.26, 2.28, 2.34], "each_atom's_nearest_in_the_slab_ang": ["H 2.85", "H 3.16, O 3.40", "O 2.03"], "heights_over_the_clean_slab's_highest_atom_but_H_ang": [3.05, 2.71, 1.46], "largest_move_of_a_slab_atom_but_H_ang": 0.18, "bader_charge_e": 0.05, "atoms'_Hirshfeld_moments_muB": [0.4, 0.3, 0.1], "moment_of_the_cell_muB": 1.0, "highest_filled_and_lowest_empty_level_on_the_mesh_from_the_vacuum_eV": [-3.77, -2.64], "binding_within_the_cluster_lifted_off_and_frozen_eV": 3.97, "binding_of_that_frozen_cluster_to_the_slab_eV": 1.06, "distance_to_its_periodic_image_ang": 11.0, "atoms_from_its_middle_ang": ["Cu -0.65 -0.98 0.64", "Cu 1.25 0.33 0.30", "Cu -0.60 0.65 -0.95"], "nearest_slab_atoms_ang": ["O -1.73 1.55 -2.38", "H -3.38 0.20 -1.05", "H 0.41 -3.02 -1.05", "Si -3.13 0.67 -2.42", "O -0.65 -1.61 -2.89", "O 0.66 1.77 -3.41", "Si -0.81 2.42 -3.45", "H 2.19 2.71 -1.56"]}, "reacted": {"shape": "a line", "distances_between_neighbours_ang": [2.27, 2.33], "each_atom's_nearest_in_the_slab_ang": ["H 1.76, Si 2.72, Si 2.76, O 2.88", "H 1.66, Si 2.25", "H 1.55, O 1.98"], "heights_over_the_clean_slab's_highest_atom_but_H_ang": [1.54, 1.83, 1.57], "slab_bonds_parted": {"H–Si": 1}, "largest_move_of_a_slab_atom_but_H_ang": 0.28, "bader_charge_e": 0.45, "atoms'_Hirshfeld_moments_muB": [0.3, 0.3, 0.1], "moment_of_the_cell_muB": 1.0, "highest_filled_and_lowest_empty_level_on_the_mesh_from_the_vacuum_eV": [-3.96, -3.03], "distance_to_its_periodic_image_ang": 8.5, "atoms_from_its_middle_ang": ["Cu 2.19 0.60 -0.11", "Cu 0.02 0.02 0.18", "Cu -2.21 -0.63 -0.08"], "nearest_slab_atoms_ang": ["H -1.29 -0.35 1.14", "H 3.90 0.98 -0.30", "O -3.43 -0.78 -1.62", "Si 0.40 -0.27 -2.01", "Si 4.21 1.50 -1.70", "Si -2.50 0.01 -2.78", "O 2.98 2.43 -2.19", "O -1.04 -0.64 -2.82", "O -2.45 1.56 -2.33", "O 1.02 0.84 -3.08", "H -5.02 -2.15 -0.30", "Si -4.83 -1.68 -1.68", "O 1.30 -1.62 -2.30"]}}, "lone_adatom": {"binding_against_the_free_atom_eV": {"r²SCAN+rVV10": 0.35, "PBEsol": 0.22, "rev-vdW-DF2": 0.17}, "in_r²SCAN+rVV10": {"each_atom's_nearest_in_the_slab_ang": ["O 2.19"], "heights_over_the_clean_slab's_highest_atom_but_H_ang": [1.65], "largest_move_of_a_slab_atom_but_H_ang": 0.11, "bader_charge_e": 0.03, "atoms'_Hirshfeld_moments_muB": [0.8], "moment_of_the_cell_muB": 1.0, "highest_filled_and_lowest_empty_level_on_the_mesh_from_the_vacuum_eV": [-4.33, -2.8]}}, "free_atom's_unpaired_electrons": {"r²SCAN+rVV10": 1.0, "PBEsol": 1.0, "rev-vdW-DF2": 1.0, "HSE06+D3(BJ)": 1.0}, "bulk_metal_cohesive_energy_eV": {"r²SCAN+rVV10": 4.14, "PBEsol": 4.08, "rev-vdW-DF2": 3.6}, "clean_slab_in_r²SCAN+rVV10": {"band_edges_from_the_vacuum_on_a_2x2_mesh_through_Gamma_eV": [-8.14, -0.75]}, "other_runs": "Those of the lone adatom, the clean slab and the other references are in this pair's record of two atoms, and each smaller cluster's in its own.", "notes_on_the_results": {"doubts": ["With 3 Cu a reacted structure lies lower in r²SCAN+rVV10, so the intact ones that the energies use are only metastable."]}, "run_times": ["relaxations with a learned potential, and not DFT, 3 runs (107 atoms): 1 to 17 s each on one shared H100.", "search for a cluster's structures on the learned potential PET-MAD-S v1.6.0 (107 atoms): 584 s on 8 vCPUs (AMD EPYC).", "search for a cluster's structures on the learned potential PET-OMat-S v1.0.0 (107 atoms): 628 s on 8 vCPUs (AMD EPYC).", "r²SCAN+rVV10 points of a first look at a cluster, in the DFT code, 6 runs (107 atoms): 89 to 257 s each on 8 vCPUs (AMD EPYC, AMD EPYC 9755, Intel Xeon).", "r²SCAN+rVV10 points of a first look at a cluster (first steps chosen on PET-MAD-S v1.6.0, corrected to them), in the DFT code, 7 runs (107 atoms): 118 to 528 s each on 8 vCPUs (AMD EPYC, AMD EPYC 9755, Intel Xeon).", "r²SCAN+rVV10 points of a first look at a cluster (first steps chosen on PET-OMat-S v1.0.0, corrected to them), in the DFT code, 7 runs (107 atoms): 110 to 258 s each on 8 vCPUs (AMD EPYC, AMD EPYC 9755, Intel Xeon).", "r²SCAN+rVV10 points that relax a cluster (first steps chosen on PET-MAD-S v1.6.0, corrected to them), in the DFT code, 5 runs (107 atoms): 99 to 1,002 s each on 8 vCPUs (AMD EPYC, Intel Xeon).", "r²SCAN+rVV10 points that relax a cluster (first steps chosen on PET-OMat-S v1.0.0, corrected to them), in the DFT code, 4 runs (107 atoms): 454 to 932 s each on 8 vCPUs (AMD EPYC, AMD EPYC 9755, Intel Xeon).", "r²SCAN+rVV10 points that relax a cluster, with the search for lower states (first steps chosen on PET-MAD-S v1.6.0, corrected to them), in the DFT code, 3 runs (107 atoms): 452 to 2,410 s each on 16 vCPUs (AMD EPYC, Intel Xeon).", "r²SCAN+rVV10 points that relax a cluster, with the search for lower states (first steps chosen on PET-OMat-S v1.0.0, corrected to them), in the DFT code (107 atoms): 1,216 s on 16 vCPUs (AMD EPYC).", "r²SCAN+rVV10 points that relax a cluster, in the DFT code, 4 runs (107 atoms): 112 to 726 s each on 8 vCPUs (AMD EPYC, Intel Xeon).", "r²SCAN+rVV10 points that relax a cluster, with the search for lower states, in the DFT code, 4 runs (107 atoms): 339 to 1,584 s each on 16 vCPUs (AMD EPYC, Intel Xeon).", "PBEsol points that relax a cluster, with the search for lower states, in the DFT code, 2 runs (107 atoms): 209 to 335 s each on 16 vCPUs (AMD EPYC).", "rev-vdW-DF2 points that relax a cluster, with the search for lower states, in the DFT code, 2 runs (107 atoms): 217 to 476 s each on 16 vCPUs (AMD EPYC, Intel Xeon).", "r²SCAN+rVV10 single points of a cluster lifted off its slab, with the search for lower states, in the DFT code, 2 runs (3 atoms): 97 to 105 s each on 8 vCPUs (AMD EPYC, Intel Xeon)."]}